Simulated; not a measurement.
{"material": "Ia-3 Tm₂O₃(110) on Pca2₁ HfO₂(110)", "family": "junctions of semiconductors and insulators", "design": {"substrate": "HfO2 Pca2_1", "film": "Tm2O3", "fit": 1}, "method": "One abrupt interface between two stoichiometric slabs in vacuum, at 0 K, with the film strained to the substrate. Indices are on the axes of each space group's standard setting. Each crystal was relaxed beforehand in r²SCAN+rVV10 in VASP. The learned potential PET-MAD ranked its faces and endings, and with D3 chose the arrangement, and but for magnetic metals and some other magnets set the film's thinning and inner displacements and each slab's far face, which DFT holds as they are. r²SCAN+rVV10 in our DFT code (PAW, 480 eV, dipole correction) relaxed up to 6 Å on each side of the interface, and the same atoms of each slab alone, for up to three pairs of endings. The values are those of the pair with the highest work of separation less the cost of its two cuts, which is the potential's less what the bare slabs gain in DFT. Band edges are those of the unstrained bulk crystals in HSE06, plus any spin–orbit shift from r²SCAN in VASP, lined up by the atoms' potentials in each slab's middle, and followed to the interface along any field there.", "check_against_measurements": {"summary": "The valence offsets were compared with published measurements on 103 pairs, whatever face was measured, and the conduction offsets on 40, many of them derived from measured gaps. They were 0.91 and 0.93 eV off (root mean square). Half of the valence offsets were within 0.38 eV, but 19 missed by over 1 eV, and the worst by 3.9 eV. Sorted afterwards, those with a face that is said to be made neutral by a partly filled plane, or with a warning of a field, did no better than predicting no change, and those with a gap of over 6 eV were about 1.2 eV off. The work and the dipole are unchecked. About a fifth of the library was added after this comparison: most of its magnets, ordered alloys and semimetals, every crystal of over 24 atoms, and those with Pr, Nd or a noble gas.", "properties": {"valence offset": {"bar": "missed, with a mean error in a change of 0.92 eV, against a bar of 0.35 and 1.76 for predicting no change", "least_change_taken_as_resolved": "0.95 eV"}, "conduction offset": {"bar": "missed, with a mean error in a change of 0.70 eV, against a bar of 0.35 and 1.42 for predicting no change", "least_change_taken_as_resolved": "0.95 eV"}}}, "known_limit": "Where our DFT code holds a lanthanide's 4f shell in the core, it uses pslibrary's PAW files with an added f projector. That projector was set by agreement with VASP, so a repeat in VASP isn't wholly independent.", "warnings": ["The 4f electrons of Tm are held in the core, as for a trivalent atom, by pslibrary's PAW files with an added f projector that was set by agreement with VASP.", "Only those faces of Tm₂O₃ that have small cells were tried, so it may have one of lower energy.", "Nothing tests how far the two crystals would react in time, or whether this interface could be grown. Other faces, endings or oxygen contents can give very different values."], "substrate": {"formula": "HfO2", "space_group": "Pca2_1", "lattice_lengths_A": [5.223, 5.015, 5.037], "face": "(110)", "cells_in_the_ending": 1, "outer_planes_before_relaxing": "HfO₃, Hf at 0.4 Å, O at 0.9 Å, O at 1.3 Å", "on_the_relaxed_bare_face": "each element's outermost atom lies at a depth of 0.0 Å for O and 0.4 Å for Hf", "hse06_gap_eV": 6.04, "r2scan_rvv10_gap_without_spin_orbit_coupling_eV": 4.95, "spin_orbit_coupling_included": true, "bare_ionisation_energy_eV": 7.11, "bare_electron_affinity_eV": 1.07}, "film": {"formula": "Tm2O3", "space_group": "Ia-3", "lattice_lengths_A": [10.362, 10.362, 10.362], "face": "(110)", "cells_in_the_ending": 1, "outer_planes_before_relaxing": "TmO₃, Tm₃O₂ at 0.4 Å, O at 0.6 Å, Tm₃O₃ at 2.0 Å", "on_the_relaxed_bare_face": "each element's outermost atom lies at a depth of 0.0 Å for O and 0.2 Å for Tm", "note": "The lattice lengths are the unstrained crystal's, and the bare levels the strained film's.", "hse06_gap_eV": 5.64, "r2scan_rvv10_gap_without_spin_orbit_coupling_eV": 4.57, "spin_orbit_coupling_included": true, "bare_ionisation_energy_eV": 6.2, "bare_electron_affinity_eV": 0.55}, "fit": "1 cell of Tm₂O₃(110) on 2 of HfO₂(110), with [1-1-1] along [1-11], in 72.9 Å² and 220 atoms; the film is strained by −1.2% and −2.8% in the plane and +2.3% along its normal", "values": {"valence_offset_eV": -0.12, "conduction_offset_eV": -0.51, "work_of_separation_J_per_m2": 3.44, "shortest_distance_across_A": 2.08, "interface_dipole_eV": -1.03, "alignment": "between types I and II, as the two valence edges are nearly level"}, "standard_errors": {"work_of_separation_J_per_m2": 0.05, "valence_offset_eV": 0.02, "conduction_offset_eV": 0.02, "interface_dipole_eV": 0.14, "shortest_distance_across_A": 0.01}, "definitions": {"valence_offset_eV": "The film's valence edge less the substrate's.", "conduction_offset_eV": "The film's conduction edge less the substrate's.", "work_of_separation_J_per_m2": "The energy to part the interface into two relaxed slabs, with the film still strained.", "shortest_distance_across_A": "The shortest distance between an atom of the substrate and one of the film.", "interface_dipole_eV": "How far joining raises the film's levels against the substrate's, from where a common vacuum level puts them.", "standard_errors": "Rough allowances for tied endings, a field in a slab, charge in r²SCAN's bands or a semimetal's gap on the k-mesh. They aren't statistical, and leave out the method's own error."}, "search": ["the learned potential PET-MAD, with D3's dispersion, relaxed 128 placings of 4 pairs of endings, and has a work of separation of 3.38 J/m² for this one", "HfO₂ ends, before relaxing and in one cell of its face, in HfO₃, Hf at 0.4 Å, O at 0.9 Å, O at 1.3 Å", "Tm₂O₃ ends, before relaxing and in one cell of its face, in TmO₃, Tm₃O₂ at 0.4 Å, O at 0.6 Å, Tm₃O₃ at 2.0 Å", "the potential has no spin, and was given Y in place of Tm"], "other_endings": ["in the same DFT with HfO₂ ending in O, Hf₂O at 0.6 Å, O₂ at 0.9 Å, HfO₃ at 2.4 Å and Tm₂O₃ ending in Tm₃O₃, TmO₃ at 0.4 Å, TmO₃ at 1.9 Å, Tm₃O₂ at 2.2 Å, which ranks 0.03 J/m² behind: valence offset −0.13 eV, conduction offset −0.52 eV, dipole −1.32 eV and work of separation 3.55 J/m², with a bare ionisation energy of 7.17 eV for HfO₂, a bare ionisation energy of 5.98 eV for Tm₂O₃ and O–Hf nearest across (its joined cell's furthest atom, of Hf, moved 0.46 Å)", "in the same DFT with Tm₂O₃ ending in Tm₃O₃, TmO₃ at 0.4 Å, TmO₃ at 1.9 Å, Tm₃O₂ at 2.2 Å, which ranks 0.06 J/m² behind: valence offset −0.16 eV, conduction offset −0.55 eV, dipole −1.28 eV and work of separation 3.38 J/m², with a bare ionisation energy of 5.98 eV for Tm₂O₃ and O–Hf nearest across (its joined cell's furthest atom, of O, moved 0.44 Å)", "another pair of endings ties with the first, in this ranking or in the potential's alone, so its values could have come first"], "bonding": "shortest distance across 2.08 Å (O–Hf, the film's atom first); contacts within 1.17 times their covalent radii and 0.7 Å of both atoms' shortest: O–Hf 8.2 per nm² at 2.08–2.45 Å, Tm–O 11.0 per nm² at 2.11–2.72 Å", "structure": {"cell_A": [[5.037, 7.24, 0.0], [-5.037, 7.24, 0.0], [0.0, 0.0, 50.4]], "symbols": "O O O Hf Hf O O Hf Hf O O O O O O Hf Hf O O Hf Hf O O O O O O Hf Hf O O Hf Hf O O O O O O Hf Hf O O Hf Hf O O O O O O Hf Hf O O Hf Hf O O O O O O Hf Hf O O Hf Hf O O O O O O Hf Hf O O Hf Hf O O O O O O Hf Hf O O Hf Hf O O O O O O Hf Hf O O Hf Hf O O O O O O Hf Hf O O Hf Hf O O O Tm O O O Tm Tm O O O Tm O Tm O O Tm Tm O O Tm O Tm O O O Tm Tm O O O Tm O Tm O O Tm Tm O O Tm O Tm O O O Tm Tm O O O Tm O Tm O O Tm Tm O O Tm O Tm O O O Tm Tm O O O Tm O Tm O O Tm Tm O O Tm O Tm O O O Tm Tm O O O Tm O Tm O O Tm Tm O O Tm O", "substrate_atoms": 120, "positions_from_the_learned_potential_A": [[1.21, 3.31, 7.27], [-1.64, 7.71, 7.3], [-1.22, 10.48, 7.45], [0.03, 4.9, 7.71], [-0.06, 1.58, 7.75], [0.85, 6.81, 7.79], [3.27, 5.32, 8.6], [-2.51, 10.6, 9.02], [2.54, 7.16, 9.05], [-3.76, 8.91, 9.37], [0.75, 4.51, 9.47], [-1.22, 8.87, 9.48], [1.26, 6.79, 10.85], [-1.81, 11.18, 10.89], [3.78, 6.7, 10.99], [0.02, 1.24, 11.16], [-0.02, 5.04, 11.31], [0.7, 3.07, 11.76], [-1.82, 8.82, 12.2], [2.52, 6.87, 12.71], [-2.52, 10.62, 12.83], [1.26, 5.2, 12.98], [-4.34, 7.93, 13.05], [-1.26, 12.33, 13.09], [1.26, 3.04, 14.49], [-1.82, 7.43, 14.53], [-1.26, 10.16, 14.6], [0.0, 4.74, 14.75], [0.0, 1.25, 14.88], [0.69, 6.54, 15.38], [3.21, 5.05, 15.82], [-2.52, 10.35, 16.32], [2.52, 6.85, 16.45], [-3.78, 8.67, 16.6], [0.69, 4.16, 16.67], [-1.26, 8.56, 16.71], [1.26, 6.51, 18.11], [-1.82, 10.91, 18.15], [3.78, 6.39, 18.22], [0.0, 0.98, 18.37], [0.0, 4.72, 18.5], [0.73, 2.78, 18.95], [-1.77, 8.53, 19.5], [2.52, 6.6, 19.97], [-2.53, 10.31, 20.07], [1.27, 4.92, 20.2], [-4.31, 7.65, 20.26], [-1.25, 11.97, 20.38], [1.24, 2.73, 21.62], [3.24, 7.07, 21.77], [-1.26, 9.85, 22.06], [0.11, 4.46, 21.99], [-0.01, 1.02, 22.06], [0.82, 6.26, 22.63], [-1.59, 12.02, 23.39], [-2.39, 10.01, 23.79], [2.54, 6.62, 23.78], [-3.73, 8.42, 23.7], [1.01, 3.9, 23.78], [-1.3, 7.91, 24.03], [1.21, 10.55, 7.27], [3.4, 7.71, 7.3], [-1.22, 3.24, 7.45], [0.03, 12.14, 7.71], [-0.06, 8.82, 7.75], [-4.19, 6.81, 7.79], [-1.77, 5.32, 8.6], [2.53, 10.6, 9.02], [-2.5, 7.16, 9.05], [1.27, 8.91, 9.37], [0.75, 11.75, 9.47], [3.82, 8.87, 9.48], [-3.78, 6.79, 10.85], [-1.81, 3.94, 10.89], [-1.26, 6.7, 10.99], [0.02, 8.48, 11.16], [-0.02, 12.28, 11.31], [0.7, 10.31, 11.76], [3.21, 8.82, 12.2], [-2.52, 6.87, 12.71], [2.52, 10.62, 12.83], [1.26, 12.44, 12.98], [0.69, 7.93, 13.05], [-1.26, 5.09, 13.09], [1.26, 10.28, 14.49], [3.21, 7.43, 14.53], [-1.26, 2.92, 14.6], [0.0, 11.99, 14.75], [0.0, 8.49, 14.88], [-4.34, 6.54, 15.38], [-1.82, 5.05, 15.82], [2.52, 10.35, 16.32], [-2.52, 6.85, 16.45], [1.26, 8.67, 16.6], [0.69, 11.4, 16.67], [3.78, 8.56, 16.71], [-3.78, 6.51, 18.11], [-1.82, 3.67, 18.15], [-1.26, 6.39, 18.22], [0.0, 8.22, 18.37], [0.0, 11.96, 18.5], [0.71, 10.02, 18.99], [3.26, 8.54, 19.49], [-2.51, 6.57, 19.94], [2.51, 10.35, 20.08], [1.26, 12.15, 20.22], [0.71, 7.66, 20.32], [-1.25, 4.79, 20.34], [1.25, 10.02, 21.77], [-1.8, 7.01, 21.78], [-1.26, 2.76, 21.87], [-0.02, 11.68, 22.05], [-0.03, 8.11, 22.18], [-4.38, 6.3, 22.53], [-1.44, 4.83, 23.54], [2.57, 10.09, 23.57], [-2.73, 6.47, 23.68], [1.26, 8.5, 23.85], [1.08, 11.45, 23.95], [3.78, 8.31, 23.78], [-2.44, 6.16, 43.12], [-1.65, 12.06, 43.13], [4.15, 8.22, 43.08], [1.34, 11.65, 43.1], [2.87, 10.06, 42.91], [-2.32, 10.09, 42.83], [1.36, 8.58, 42.71], [-0.92, 4.75, 42.79], [-1.55, 8.11, 42.93], [2.54, 6.73, 42.65], [1.24, 2.81, 41.33], [0.01, 12.06, 41.43], [-3.5, 6.58, 41.27], [0.98, 6.3, 41.09], [-0.06, 8.24, 41.13], [-0.03, 1.02, 41.05], [-1.09, 10.21, 41.02], [-1.56, 2.7, 40.8], [-0.1, 4.46, 40.74], [3.7, 6.5, 40.75], [-2.56, 9.85, 39.34], [1.33, 8.46, 39.26], [0.82, 11.77, 39.27], [-1.37, 7.95, 39.21], [-2.96, 6.44, 39.08], [2.18, 6.46, 39.11], [-1.38, 4.94, 38.97], [-4.19, 8.36, 38.95], [1.35, 4.43, 38.93], [2.45, 10.28, 38.84], [3.67, 6.39, 37.47], [-0.09, 8.47, 37.41], [-1.56, 10.22, 37.38], [-1.05, 2.67, 37.22], [-0.07, 11.87, 37.15], [-0.07, 4.63, 37.15], [0.93, 6.59, 37.08], [-3.61, 6.29, 36.92], [-0.04, 0.79, 36.89], [1.23, 10.12, 36.83], [2.44, 6.22, 35.54], [-1.48, 4.84, 35.43], [-0.99, 8.15, 35.43], [1.25, 4.31, 35.38], [-2.23, 10.05, 35.28], [2.76, 10.05, 35.27], [-3.8, 8.56, 35.17], [-1.01, 11.97, 35.13], [3.56, 8.03, 35.12], [-2.58, 6.66, 35.01], [1.23, 10.01, 33.72], [-0.03, 4.84, 33.66], [1.42, 6.6, 33.64], [-4.11, 6.29, 33.47], [-0.07, 1.01, 33.4], [-0.07, 8.25, 33.4], [-1.06, 2.97, 33.33], [-1.55, 9.9, 33.17], [-0.11, 11.66, 33.15], [-1.36, 6.5, 33.08], [2.44, 9.85, 31.79], [-3.69, 8.48, 31.69], [0.88, 4.53, 31.67], [3.66, 7.95, 31.63], [2.09, 6.45, 31.53], [-2.89, 6.45, 31.53], [-1.38, 12.2, 31.43], [0.85, 8.35, 31.38], [1.34, 11.66, 31.38], [-2.58, 10.29, 31.27], [-1.38, 6.43, 29.88], [-0.11, 1.23, 29.83], [-1.59, 2.98, 29.81], [-1.06, 9.92, 29.65], [-0.07, 4.66, 29.61], [-0.07, 11.87, 29.55], [-4.11, 6.59, 29.49], [1.47, 6.3, 29.35], [-0.02, 8.06, 29.32], [1.23, 2.88, 29.3], [-2.61, 6.27, 27.88], [-1.45, 12.04, 27.76], [4.11, 8.18, 27.73], [1.22, 11.6, 27.69], [2.83, 10.1, 27.66], [-2.34, 10.07, 27.64], [1.27, 8.56, 27.55], [-0.96, 4.83, 27.55], [-1.45, 8.06, 27.46], [2.52, 6.65, 27.38], [1.07, 2.84, 26.23], [-0.01, 12.01, 25.82], [-3.43, 6.49, 25.67], [1.13, 6.35, 25.58], [-0.02, 8.28, 25.74], [-0.02, 1.07, 25.6], [-1.23, 10.18, 25.5], [-1.74, 2.89, 25.51], [-0.12, 4.51, 25.5], [3.74, 6.46, 25.51]], "relaxed_positions_A": [[1.21, 3.31, 7.27], [-1.64, 7.71, 7.3], [-1.22, 10.48, 7.45], [0.03, 4.9, 7.71], [-0.06, 1.58, 7.75], [0.85, 6.81, 7.79], [3.27, 5.32, 8.6], [-2.51, 10.6, 9.02], [2.54, 7.16, 9.05], [-3.76, 8.91, 9.37], [0.75, 4.51, 9.47], [-1.22, 8.87, 9.48], [1.26, 6.79, 10.85], [-1.81, 11.18, 10.89], [3.78, 6.7, 10.99], [0.02, 1.24, 11.16], [-0.02, 5.04, 11.31], [0.7, 3.07, 11.76], [-1.82, 8.82, 12.2], [2.52, 6.87, 12.71], [-2.52, 10.62, 12.83], [1.26, 5.2, 12.98], [-4.34, 7.93, 13.05], [-1.26, 12.33, 13.09], [1.26, 3.04, 14.49], [-1.82, 7.43, 14.53], [-1.26, 10.16, 14.6], [0.0, 4.74, 14.75], [0.0, 1.25, 14.88], [0.69, 6.54, 15.38], [3.21, 5.05, 15.82], [-2.52, 10.35, 16.32], [2.52, 6.85, 16.45], [-3.78, 8.67, 16.6], [0.69, 4.16, 16.67], [-1.26, 8.56, 16.71], [1.26, 6.51, 18.11], [-1.82, 10.91, 18.15], [3.78, 6.39, 18.22], [0.0, 0.98, 18.37], [0.0, 4.72, 18.5], [0.72, 2.78, 18.94], [-1.77, 8.52, 19.51], [2.52, 6.59, 19.96], [-2.53, 10.3, 20.07], [1.27, 4.93, 20.2], [-4.33, 7.62, 20.25], [-1.26, 11.96, 20.4], [1.18, 2.72, 21.55], [3.22, 7.04, 21.78], [-1.29, 9.84, 22.14], [0.1, 4.47, 21.97], [-0.0, 1.02, 22.03], [0.8, 6.28, 22.65], [-1.54, 12.01, 23.5], [-2.39, 9.99, 23.94], [2.55, 6.62, 23.76], [-3.73, 8.41, 23.66], [1.05, 3.92, 23.7], [-1.31, 7.89, 24.08], [1.21, 10.55, 7.27], [3.4, 7.71, 7.3], [-1.22, 3.24, 7.45], [0.03, 12.14, 7.71], [-0.06, 8.82, 7.75], [-4.19, 6.81, 7.79], [-1.77, 5.32, 8.6], [2.53, 10.6, 9.02], [-2.5, 7.16, 9.05], [1.27, 8.91, 9.37], [0.75, 11.75, 9.47], [3.82, 8.87, 9.48], [-3.78, 6.79, 10.85], [-1.81, 3.94, 10.89], [-1.26, 6.7, 10.99], [0.02, 8.48, 11.16], [-0.02, 12.28, 11.31], [0.7, 10.31, 11.76], [3.21, 8.82, 12.2], [-2.52, 6.87, 12.71], [2.52, 10.62, 12.83], [1.26, 12.44, 12.98], [0.69, 7.93, 13.05], [-1.26, 5.09, 13.09], [1.26, 10.28, 14.49], [3.21, 7.43, 14.53], [-1.26, 2.92, 14.6], [0.0, 11.99, 14.75], [0.0, 8.49, 14.88], [-4.34, 6.54, 15.38], [-1.82, 5.05, 15.82], [2.52, 10.35, 16.32], [-2.52, 6.85, 16.45], [1.26, 8.67, 16.6], [0.69, 11.4, 16.67], [3.78, 8.56, 16.71], [-3.78, 6.51, 18.11], [-1.82, 3.67, 18.15], [-1.26, 6.39, 18.22], [0.0, 8.22, 18.37], [0.0, 11.96, 18.5], [0.7, 10.01, 18.99], [3.25, 8.54, 19.5], [-2.51, 6.56, 19.94], [2.49, 10.35, 20.08], [1.25, 12.15, 20.22], [0.7, 7.65, 20.33], [-1.26, 4.79, 20.33], [1.23, 10.01, 21.78], [-1.81, 7.0, 21.79], [-1.29, 2.77, 21.87], [-0.04, 11.66, 22.08], [-0.05, 8.12, 22.19], [-4.4, 6.29, 22.53], [-1.4, 4.83, 23.58], [2.59, 10.09, 23.58], [-2.74, 6.45, 23.68], [1.26, 8.51, 23.88], [1.14, 11.49, 23.97], [3.79, 8.3, 23.76], [-2.4, 6.16, 42.83], [-1.61, 12.06, 42.84], [4.19, 8.22, 42.79], [1.38, 11.65, 42.81], [2.91, 10.06, 42.62], [-2.27, 10.09, 42.55], [1.4, 8.58, 42.42], [-0.88, 4.75, 42.51], [-1.51, 8.11, 42.64], [2.58, 6.73, 42.37], [1.28, 2.81, 41.04], [0.05, 12.06, 41.14], [-3.46, 6.58, 40.98], [1.02, 6.3, 40.8], [-0.02, 8.24, 40.84], [0.01, 1.02, 40.77], [-1.05, 10.21, 40.73], [-1.52, 2.7, 40.51], [-0.06, 4.46, 40.46], [3.75, 6.5, 40.46], [-2.52, 9.86, 39.05], [1.38, 8.46, 38.97], [0.86, 11.77, 38.98], [-1.33, 7.95, 38.92], [-2.92, 6.44, 38.79], [2.22, 6.46, 38.82], [-1.33, 4.94, 38.68], [-4.15, 8.36, 38.66], [1.39, 4.43, 38.64], [2.49, 10.28, 38.55], [3.71, 6.39, 37.18], [-0.05, 8.47, 37.12], [-1.52, 10.22, 37.09], [-1.01, 2.67, 36.93], [-0.03, 11.87, 36.86], [-0.03, 4.63, 36.86], [0.97, 6.59, 36.79], [-3.57, 6.29, 36.63], [-0.0, 0.8, 36.6], [1.27, 10.12, 36.54], [2.48, 6.22, 35.25], [-1.43, 4.84, 35.14], [-0.95, 8.15, 35.14], [1.29, 4.31, 35.09], [-2.19, 10.05, 34.99], [2.8, 10.05, 34.98], [-3.75, 8.56, 34.88], [-0.97, 11.97, 34.84], [3.6, 8.03, 34.83], [-2.54, 6.66, 34.73], [1.27, 10.01, 33.43], [0.01, 4.84, 33.37], [1.46, 6.6, 33.35], [-4.07, 6.29, 33.19], [-0.02, 1.01, 33.11], [-0.03, 8.25, 33.12], [-1.02, 2.97, 33.04], [-1.51, 9.9, 32.88], [-0.07, 11.66, 32.86], [-1.32, 6.5, 32.79], [2.48, 9.85, 31.5], [-3.65, 8.48, 31.4], [0.92, 4.53, 31.39], [3.7, 7.95, 31.34], [2.13, 6.45, 31.24], [-2.85, 6.45, 31.24], [-1.34, 12.2, 31.14], [0.9, 8.35, 31.09], [1.38, 11.66, 31.09], [-2.53, 10.29, 30.98], [-1.35, 6.39, 29.68], [-0.04, 1.25, 29.63], [-1.5, 2.99, 29.63], [-1.0, 9.91, 29.45], [-0.03, 4.65, 29.39], [-0.03, 11.88, 29.36], [-4.09, 6.6, 29.28], [1.45, 6.29, 29.16], [-0.02, 8.02, 29.13], [1.28, 2.89, 29.06], [-2.57, 6.23, 27.73], [-1.44, 12.06, 27.65], [4.11, 8.23, 27.62], [1.26, 11.59, 27.55], [2.83, 10.1, 27.55], [-2.24, 10.06, 27.51], [1.31, 8.56, 27.46], [-0.96, 4.79, 27.4], [-1.44, 8.02, 27.36], [2.56, 6.68, 27.29], [1.29, 2.8, 25.98], [-0.02, 12.06, 25.76], [-3.49, 6.53, 25.66], [1.15, 6.32, 25.58], [0.02, 8.23, 25.7], [-0.0, 1.07, 25.53], [-1.05, 10.16, 25.53], [-1.59, 2.86, 25.48], [-0.04, 4.48, 25.42], [3.76, 6.51, 25.49]], "largest_force_eV_per_A": 0.056}, "run_times": ["structure search with the learned potential PET-MAD and D3 (220 atoms): 940 s on 16 vCPUs (AMD EPYC).", "r²SCAN+rVV10 potentials and edges of a bulk crystal in our DFT code, 2 runs (12 to 40 atoms): 10 to 13 s each on 16 vCPUs (AMD EPYC, Intel Xeon).", "HSE06 band edges of a bulk crystal in our DFT code (12 atoms): 11 s on 16 vCPUs (AMD EPYC).", "HSE06 band edges of a bulk crystal in our DFT code (40 atoms): 82 s on 60 vCPUs (AMD EPYC).", "r²SCAN+rVV10 relaxation of a slab in our DFT code, 7 runs (100 to 220 atoms): 107 to 645 s each on 16 vCPUs (AMD EPYC, Intel Xeon).", "r²SCAN+rVV10 single point of a slab in our DFT code, 3 runs (220 atoms): 275 to 415 s each on 60 vCPUs (AMD EPYC, Intel Xeon).", "r²SCAN+rVV10 single point of a slab in our DFT code, 4 runs (100 to 120 atoms): 97 to 349 s each on 16 vCPUs (AMD EPYC, Intel Xeon)."]}